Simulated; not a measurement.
{"series": "Core-level shifts of the host's atoms around a guest on a site of Ge next to a vacancy of Ge in quartz-type GeO₂", "what_changes": "the guest and the charge, and with them at times the shape or the kind of site", "about": "These values are gathered from the members' own records, and the series may have further members that aren't given here. A pair of members is compared in the methods that have both. The methods disagree on it if two put it in opposite orders, each by more than any stated margin, and it's otherwise too close to tell if one is within that margin. Signs are counted likewise. A percentage is null where the mean size is within the margin. Agreement between methods doesn't show that they're right.", "quantities": [{"quantity": "the O 1s shift of any O that is bonded to H, or else of the defect's own O, or else of the one whose bonds it changes most, or if our count of bonds finds none, of the one within 5.5 Å that has the largest initial-state shift, against its own site in the perfect crystal (or, if it's on none, the mean of the sites), in eV", "methods_and_checks": ["Each is a ΔSCF shift in VASP, with a whole core hole, on r²SCAN's structure in a cell of 126 sites, and is positive for a higher binding energy. A small v is a vacancy. This method missed its lab check: r²SCAN's shifts of hosts' atoms were a mean 56% off those measured for the same bonds at surfaces, at interfaces and in films, mostly too large at charged defects and too small at neutral ones, and its shifts of guests were 89% off. That of Si–H in silicon had the wrong sign, and no metal's line was checked."], "members": [{"member": "Hf_Ge–v_Ge(0)", "note": "The O is part of the defect itself, on no site of O's own or sharing one, and has 2 O at 1.41 to 1.50 Å and 1 Hf at 2.74 Å. With the hole the lowest empty level lies only 0.14 eV in PBEsol above the highest filled one, at this k-point. So some charge may have fallen towards that hole, or another final state may lie close by, and this shift is less sure.", "r²SCAN": 3.7, "HSE06": 3.85, "PBEsol": 3.6}, {"member": "P_Ge–v_Ge(-1)", "note": "The O is on or near a site of its own, 1.5 Å from the nearest part of the defect, and has 1 P at 1.47 Å.", "r²SCAN": -2.02, "HSE06": -2.08, "PBEsol": -2.01}, {"member": "P_Ge–v_Ge(-3)", "note": "The O is on or near a site of its own, 1.5 Å from the nearest part of the defect, and has 1 P at 1.47 Å.", "r²SCAN": -2.8, "HSE06": -2.84, "PBEsol": -2.79}], "agreement": {"margin": 0.1, "all methods": {"on_each_member's_sign": {"agree": 3, "disagree": 0}, "on_each_pair's_order": {"agree": 3, "disagree": 0}}, "HSE06 against r²SCAN": {"on_each_member's_sign": {"agree": 3, "disagree": 0}, "on_each_pair's_order": {"agree": 3, "disagree": 0}, "mean_difference": 0.0167, "mean_absolute_difference_as_percent_of_the_mean_size": 2.9, "mean_absolute_difference_in_changes_between_members_as_percent_of_their_mean_size": 3.2}, "PBEsol against r²SCAN": {"on_each_member's_sign": {"agree": 3, "disagree": 0}, "on_each_pair's_order": {"agree": 3, "disagree": 0}, "mean_difference": -0.0267, "mean_absolute_difference_as_percent_of_the_mean_size": 1.4, "mean_absolute_difference_in_changes_between_members_as_percent_of_their_mean_size": 1.7}}}, {"quantity": "the Ge 2p shift of the defect's own Ge, or else of the one whose bonds it changes most, or if our count of bonds finds none, of the one within 5.5 Å that has the largest initial-state shift, against its own site in the perfect crystal (or, if it's on none, the mean of the sites), in eV", "methods_and_checks": ["Each is a ΔSCF shift in VASP, with a whole core hole, on r²SCAN's structure in a cell of 126 sites, and is positive for a higher binding energy. A small v is a vacancy. This method missed its lab check: r²SCAN's shifts of hosts' atoms were a mean 56% off those measured for the same bonds at surfaces, at interfaces and in films, mostly too large at charged defects and too small at neutral ones, and its shifts of guests were 89% off. That of Si–H in silicon had the wrong sign, and no metal's line was checked."], "members": [{"member": "P_Ge–v_Ge(-1)", "note": "The Ge is on or near a site of its own, 3.1 Å from the nearest part of the defect, and has 5 O at 1.77 to 1.94 Å.", "r²SCAN": -0.67, "HSE06": -0.68, "PBEsol": -0.69}, {"member": "P_Ge–v_Ge(-3)", "note": "The Ge is on or near a site of its own, 1.9 Å from the nearest part of the defect, and has 5 O at 1.80 to 1.90 Å and 1 Ge at 2.68 Å.", "r²SCAN": -2.07, "HSE06": -2.09, "PBEsol": -2.08}], "agreement": {"margin": 0.1, "all methods": {"on_each_member's_sign": {"agree": 2, "disagree": 0}, "on_each_pair's_order": {"agree": 1, "disagree": 0}}, "HSE06 against r²SCAN": {"on_each_member's_sign": {"agree": 2, "disagree": 0}, "on_each_pair's_order": {"agree": 1, "disagree": 0}, "mean_difference": -0.015, "mean_absolute_difference_as_percent_of_the_mean_size": 1.1, "mean_absolute_difference_in_changes_between_members_as_percent_of_their_mean_size": 0.7}, "PBEsol against r²SCAN": {"on_each_member's_sign": {"agree": 2, "disagree": 0}, "on_each_pair's_order": {"agree": 1, "disagree": 0}, "mean_difference": -0.015, "mean_absolute_difference_as_percent_of_the_mean_size": 1.1, "mean_absolute_difference_in_changes_between_members_as_percent_of_their_mean_size": 0.7}}}]}